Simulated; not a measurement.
{"property": "local vibrational modes of a defect", "host": "wurtzite AlN", "formula": "AlN", "defect": "B on a site of Al paired with Hf on a site of Al", "symbol": "B_Al–Hf_Al", "charge": "-1", "space_group_of_the_host": "P6_3mc", "series": ["Local modes of B on a site of Al paired with another defect, in wurtzite AlN", "Local modes of B_Al–Hf_Al in wurtzite AlN, by charge", "Local modes of B_Al–Hf_Al(-1) across hosts"], "method": "Every value is calculated by DFT, and not measured, in the plane-wave PAW program VASP 6.6.1, and is in the meta-GGA r²SCAN unless it's under another method's name. The cell has 72 sites, on the lattice of r²SCAN in our DFT code, with one mean-value k-point, a cutoff of 500 eV and the PAW files Al, B_GW, Hf_sv_GW and N_GW_new. Its charge has a uniform background, and its forces no correction for that. Each run began with a rough one in PBEsol, from neutral atoms, whose mismatch in charge can set off a BRMIX warning there. The form and spin that it starts from were the lowest at this charge in HSE06, in a search of many sites, shapes and spins in our DFT code, on an earlier build, in which this charge is stable for some Fermi levels. That leaves out states whose carrier spreads into the host's bands. Such a search misses a lower form in about 4% of cases. r²SCAN relaxed that start, and moved the light atom (B#1) by ±0.02 Å along three axes. The other force constants began as the perfect supercell's in r²SCAN, with guessed springs for new bonds. Those that a local mode needs were then calculated, by further moves along it, until at least 95% of it lay along calculated moves. That analysis is by our own code. To compare methods, the screened hybrid HSE06 and the GGAs PBEsol and RPBE were each set to relax the defect in that cell, and to move one light atom there along its stiffest axis. All keep that one lattice. Each method's own would change its values. There is no dispersion term, spin–orbit coupling, temperature or zero-point expansion of the lattice.", "lab_check": "For modes of heavier atoms, r²SCAN passed a check against 45 measured lines in semiconductors, with none in an oxide. It found no mode for one. Its harmonic values of the rest were 2.0% off on average and 9% at worst, and its changes between defects in one host were 8% off, with the right sign in 269 of the 270 that were over 3%. HSE06 was about 2% off, and PBEsol and RPBE 3 to 4% too low. Over both H and heavier atoms, 45 isotope shifts were 4.6% off. Most of the measured lines were read in abstracts, reviews and tables, and no mode in a gap of the host's bands was among them.", "known_error": "In 95 defects in oxides, nitrides and other crystals with wide gaps, a cell of about twice this size changed local modes by 0.5% on average and 2.6% at most, but for one that relaxed otherwise. A 2×2×2 k-mesh changed those of about 120 defects by 0.2% on average and 3% at most. Harder PAW files at 950 eV changed 115 defects' modes by 0.5% on average and 7% at most. Moving every atom changed three defects' by at most 0.2%. A mode near a band's edge can count as local in one cell and not in another, and one can be missed if it's weakly localised, above all in a gap, or if it lies mostly on a displaced neighbour. Under 1,000 cm⁻¹ HSE06's values, which come from its forces, are now and then rough. ", "definitions": "A local mode here lies outside the perfect crystal's phonon bands (over 1% above their top, or in a gap and 2.5% clear of them), and has at least 30% of its kinetic energy on the light atoms and their neighbours. The defect's other atoms may have modes of their own, which are given apart, and only where they were calculated and lie over 2% above the bands. The point group is that of the atoms within about 3 Å of the defect, to 0.05 Å. Modes that it makes degenerate are given as one, at their mean, since the cell's shape and its k-points can split them, and can lower the point group too. Wavenumbers are harmonic unless they're called anharmonic, and are for each element's commonest isotope. Whether a mode shows in infrared absorption or Raman scattering isn't calculated. A light atom's force constants and own wavenumbers are with every other atom held, along its three principal axes, and aren't lines of a spectrum. Its quartiles are those of the wavenumbers among which its kinetic energy along that axis is shared once all atoms move. Inside the host's bands these are rough, since they rest mostly on the perfect crystal's force constants, and are no sharp lines. A small v is a vacancy.", "notes": ["In the search another spin lay within about 0.1 eV, so its spin is undecided."], "structure_in_r²SCAN": {"shape": "One Hf lies on a 4-fold site of Al, with 4 N at 2.02 to 2.16 Å and 1 B at 2.35 Å. One B lies 0.86 Å from a 4-fold site of Al, with 3 N at 1.66 to 1.67 Å, 1 Al at 2.32 Å and 1 Hf at 2.35 Å. Those two atoms are 2.35 Å apart.", "point_group": "C1", "atoms_Å": {"B#1": "0.000 0.000 0.000", "N#2": "1.440 0.011 -0.818", "N#3": "-0.003 -0.717 1.497", "N#4": "-1.419 -0.140 -0.863", "Al#5": "1.439 1.807 -0.197", "Hf#6": "-1.431 1.844 -0.287"}, "largest_force_left_eV/Å": 0.006}, "electrons_in_r²SCAN": {"net_spin_μB": 0, "least_gap_within_one_spin_at_the_k_point_eV": 2.11, "energies_of_other_net_spins_above_it_unrelaxed_eV": {"2 μB": 1.78}}, "top_of_the_host's_phonon_bands_in_r²SCAN": "898 cm⁻¹, from the force constants of a perfect cell of 160 sites. Those lack the long-range field of the longest longitudinal optical waves, which may lie higher, or in a gap. Without that field a gap among the optical bands can also close, and a mode in it then isn't listed.", "local_modes": "In r²SCAN none was found about B#1, whose motion is shared among the host's own modes, or only weakly localised.", "light_atoms_in_r²SCAN": [{"atom": "B#1", "neighbours_Å": {"N#2": 1.656, "N#3": 1.659, "N#4": 1.666, "Al#5": 2.319, "Hf#6": 2.352}, "principal_axes": [{"axis": "-0.49 0.87 -0.08", "force_constant_eV/Å²": 20.5, "own_wavenumber_cm⁻¹": 711, "quartiles_cm⁻¹": [640, 730, 790]}, {"axis": "-0.51 -0.22 0.83", "force_constant_eV/Å²": 13.8, "own_wavenumber_cm⁻¹": 583, "quartiles_cm⁻¹": [470, 560, 690]}, {"axis": "0.70 0.45 0.55", "force_constant_eV/Å²": 12.6, "own_wavenumber_cm⁻¹": 558, "quartiles_cm⁻¹": [460, 520, 650]}]}], "own_wavenumber_of_B#1_along_its_stiffest_axis": {"by_method_cm⁻¹": {"r²SCAN": 711, "HSE06": 724, "PBEsol": 684, "RPBE": 694}, "methods'_range_as_%_of_their_mean": 5.7}, "bonds_by_method_Å": {"mean from B#1 to N#2, N#3 and N#4": {"r²SCAN": 1.66, "HSE06": 1.649, "PBEsol": 1.634, "RPBE": 1.643}}, "host_crystal": {"primitive_cell_Å": ["3.1071 0.0000 0.0000", "-1.5536 2.6908 0.0000", "0.0000 0.0000 4.9789"], "supercell_matrices": {"72 sites": [[-3, -1, -1], [3, 1, -1], [0, -3, 1]]}}, "run_times": ["r²SCAN relaxation, force constants and local modes, in VASP, in the small cell (72 atoms): 3,023 s on 16 vCPUs (AMD EPYC).", "HSE06 relaxation and displacements, in VASP, in the small cell (72 atoms): 648 s on 16 vCPUs (Intel Xeon).", "PBEsol relaxation and displacements, in VASP, in the small cell (72 atoms): 195 s on 16 vCPUs (Intel Xeon).", "RPBE relaxation and displacements, in VASP, in the small cell (72 atoms): 330 s on 16 vCPUs (AMD EPYC).", "r²SCAN single point at another spin, in VASP, in the small cell (72 atoms): 159 s on 16 vCPUs (Intel Xeon)."]}